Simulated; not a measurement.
{"formula": "La4Zr3O12", "space_group": "P-1", "property": "lattice thermal conductivity", "of": {"temperature_K": 300}, "method": {"name": "the phonons' Boltzmann equation with three-phonon, four-phonon and isotope scattering, and wave-like tunnelling between branches, on forces from r²SCAN", "program": "The DFT code, phono3py 4.13 and FourPhonon 1.3, with our own scripts for the force constants", "known_error": "In our test of r²SCAN near 300 K on 44 crystals that are bonded in three dimensions, it lay typically 13% above single crystals' measured values and 50% above polycrystals', and one in ten was off by a factor of 2."}, "notes": ["The crystal is taken as perfectly ordered, and any mixing of its elements on one kind of site, as in a solid solution, would usually lower the conductivity, and greatly if their masses differ widely.", "The conductivity is a mean over directions, for the perfect lattice as it is at 0 K, whether or not that survives to this temperature.", "The force constants were fitted to the forces in 142 randomly displaced supercells, with Born charges found by perturbation theory with r²SCAN.", "The strongest bonds set the cubic forces' share, which says little of a loosely held atom.", "The carriers' medians are weighted by the heat that each mode carries, and that of the free path needn't be the product of the other two. These medians follow whichever modes still carry the heat, so more scattering can raise them.", "Branches are counted from the lowest at each wavevector.", "The phonons' mesh has 343 wavevectors, and a listed mode's share of the heat is that of all its equivalent wavevectors together. The modes nearest Γ also stand for the longer waves that the mesh misses, so their shares, and those of the lowest frequencies, depend on the mesh.", "Tunnelling between branches is in the conductivity, and is left out of the shares of the heat and of the medians.", "The grains' walls are taken to scatter every phonon. The values by axis within one grain have the bulk crystal's tunnelling.", "An element's sites are numbered in the order in which the structure lists them.", "Wavevectors q are in the reciprocal axes of the conventional cell.", "The remaining notes are on the crystal's structure and ground state.", "The gap in r²SCAN is typically 20 to 30% too narrow, by our tests."], "caution": "The crystal's structure or ground state is in some doubt; see the notes after the results.", "structure": {"cell": {"a": 6.545, "b": 6.63, "c": 6.856, "alpha": 99.53, "beta": 97.07, "gamma": 100.71}, "sites": [["La", "2i", 0.2941, 0.1359, 0.6011], ["La", "2i", 0.3801, 0.701, 0.871], ["Zr", "1a", 0, 0, 0], ["Zr", "2i", 0.1546, 0.5958, 0.3372], ["O", "2i", 0.006, 0.3111, 0.1427], ["O", "2i", 0.0803, 0.8875, 0.2807], ["O", "2i", 0.1611, 0.4363, 0.5769], ["O", "2i", 0.3059, 0.0599, 0.9381], ["O", "2i", 0.3943, 0.8055, 0.5568], ["O", "2i", 0.4108, 0.5848, 0.1891]], "relaxed_in": "r²SCAN", "starting_structure": "a guess, made by putting other elements into another crystal's structure, and relaxing or resizing it with learned potentials"}, "values": {"conductivity_W_per_m_K": 4.5, "conductivity_by_axis_W_per_m_K": {"a": 4.7, "b": 4.7, "c": 3.9}, "principal_conductivities_W_per_m_K": [3.8, 4.7, 4.9], "isotopically_pure_conductivity_W_per_m_K": 4.5, "conductivity_in_100_nm_grains_W_per_m_K": 3.1, "conductivity_by_axis_within_one_100_nm_grain_W_per_m_K": {"a": 3.0, "b": 3.3, "c": 2.8}, "frequency_below_which_heat_is_carried_in_100_nm_grains_cm-1": {"50%": 69, "90%": 194}, "percent_of_heat_by_the_lowest_three_branches_in_100_nm_grains": 63, "lattice_thermal_diffusivity_mm2_per_s": 2.0, "isochoric_heat_capacity_MJ_per_m3_K": 2.26, "heat_carriers": {"median_free_path_nm": 44, "median_speed_km_per_s": 3.0, "median_lifetime_ps": 12, "percent_of_heat_capacity_that_carries_half_the_heat": 0.54}, "frequency_below_which_heat_is_carried_cm-1": {"50%": 55, "90%": 156}, "percent_of_heat_by_frequency_cm-1": {"0 to 25": 6, "25 to 50": 38, "50 to 75": 26, "75 to 100": 9, "100 to 125": 6, "125 to 150": 4, "150 to 175": 3, "175 to 200": 2, "200 to 225": 1, "225 to 250": 1, "over 250": 5}, "percent_of_heat_by_branch": {"1": 25, "2": 29, "3": 20, "4": 3, "5": 2, "6": 2, "7 to 57": 18}, "modes_that_carry_the_most_heat": [{"branch": 3, "at": "q = (1/7, 0, 0)", "equivalent_wavevectors": 2, "frequency_cm-1": 47, "speed_km_per_s": 6.1, "lifetime_ps": 24, "percent_of_heat": 3.5}, {"branch": 3, "at": "q = (0, 1/7, 0)", "equivalent_wavevectors": 2, "frequency_cm-1": 49, "speed_km_per_s": 6.4, "lifetime_ps": 20, "percent_of_heat": 3.2}, {"branch": 1, "at": "q = (1/7, 0, 0)", "equivalent_wavevectors": 2, "frequency_cm-1": 25, "speed_km_per_s": 3.3, "lifetime_ps": 64, "percent_of_heat": 2.8}, {"branch": 2, "at": "q = (1/7, 0, 0)", "equivalent_wavevectors": 2, "frequency_cm-1": 27, "speed_km_per_s": 3.7, "lifetime_ps": 47, "percent_of_heat": 2.6}, {"branch": 3, "at": "q = (0, 0, 1/7)", "equivalent_wavevectors": 2, "frequency_cm-1": 43, "speed_km_per_s": 5.8, "lifetime_ps": 19, "percent_of_heat": 2.4}, {"branch": 3, "at": "q = (1/7, −1/7, 0)", "equivalent_wavevectors": 2, "frequency_cm-1": 64, "speed_km_per_s": 6.5, "lifetime_ps": 14, "percent_of_heat": 2.3}, {"branch": 2, "at": "q = (0, 1/7, 0)", "equivalent_wavevectors": 2, "frequency_cm-1": 28, "speed_km_per_s": 3.8, "lifetime_ps": 39, "percent_of_heat": 2.1}, {"branch": 1, "at": "q = (0, 0, 1/7)", "equivalent_wavevectors": 2, "frequency_cm-1": 21, "speed_km_per_s": 2.9, "lifetime_ps": 57, "percent_of_heat": 1.8}], "heat_capacity_weighted_anharmonic_linewidth_percent_of_frequency": 2.6, "cubic_forces_at_classical_thermal_displacements_percent_of_harmonic": 14, "four_phonon_percent_of_heat_carrying_phonons_scattering": 5, "tunnelling_percent_of_conductivity": 11}, "ground_state": {"method": "r²SCAN", "program": "dft", "energy_above_hull_meV_per_atom": 41, "magnetic_order": "none"}, "notes_on_the_results": {"notes": ["The direction of the lowest principal value lies 13° from c.", "The conductivity would be 4% higher without four-phonon scattering, and unchanged in the relaxation-time approximation.", "Our own correction for the longest sound waves, which phono3py's mesh samples poorly, gives 16% of the conductivity.", "Tunnelling isn't calculated again for the mean values without four-phonon scattering, with one isotope of each element and in grains, but is held at 0.51 W/(m K).", "By the fitted force constants, the lowest optical mode at Γ is 92 cm⁻¹, with 72% of its kinetic energy on La (59% on La2 and 13% on La1), 16% on Zr (16% on Zr2) and 12% on O; and the lowest mode of the waves that double the cell, at q = (0, 0, 1/2), is 54 cm⁻¹, with 49% of its kinetic energy on La (41% on La2), 27% on Zr (21% on Zr1) and 24% on O (16% on O1).", "A separate calculation of its harmonic spectrum, by frozen waves, found no imaginary mode at its own wavevectors.", "The remaining notes are on the crystal's structure and ground state.", "Learned potentials relaxed some other structures of this formula and put them higher, and DFT didn't calculate them, so one may still be lower."]}, "run_times": {"this_property": ["Drawing of randomly displaced supercells: 3 s on 4 vCPUs (AMD EPYC).", "r²SCAN single point, 112 runs: from 8 s (95 atoms, 2 k-points) to 36 s (95 atoms, 2×2×2 k-mesh) on 16 vCPUs (AMD EPYC), summing to 31 min.", "r²SCAN single point, 34 runs: from 21 s to 26 s (both of those: 57 atoms, 4 k-points) on 4 vCPUs (AMD EPYC), summing to 14 min.", "r²SCAN DFPT permittivity and Born charges with their ground state (19 atoms, 36 k-points, further k-points of its own for the field's response): 21 s on 16 vCPUs (AMD EPYC).", "phono3py and FourPhonon, phonon Boltzmann transport with three-phonon scattering and randomly sampled four-phonon processes, after a fit of force constants to given forces (19 atoms, 343 three-phonon q-points): 15 min on 16 vCPUs (AMD EPYC).", "Together these used 13 vCPU-hours."]}}